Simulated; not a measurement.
{"formula": "K3LuB24", "space_group": "Amm2", "property": "Bader charges", "method": {"name": "r²SCAN, with Bader's analysis of the density", "program": "our DFT code", "known_error": "In our tests on over 100 crystals, our DFT code's and VASP's mean charges of an element differed by 0.01 e in the median, and by about 0.3 e at most, in perchlorates, where our DFT code's match a calculation with all the electrons."}, "notes": ["Sites are numbered by element in the order of the structure's list, and are given only where an element's atoms differ by 0.05 e or more.", "A Bader charge is not an oxidation state: in a salt it's usually smaller, and in an alloy it also counts how the atoms share the space.", "Our own script averages the atoms' charges, and gives any maximum of the density on a bond between two like atoms of a non-metal or metalloid to those atoms.", "Electrons between the atoms, as in an electride, count as an atom's unless the density has a maximum there."], "values": {"mean_charges_e": {"K": 0.79, "Lu": 2.05, "B": -0.18}, "charges_of_unlike_sites_e": {"B1": -0.13, "B2": -0.11, "B3": -0.05, "B4": -0.44, "B5": -0.13, "B6": -0.13, "B7": -0.2, "B8": -0.27}, "mean_basin_volumes_Å3": {"K": 16.1, "Lu": 14.9, "B": 9.6}}, "structure": {"cell": {"a": 16.719, "b": 5.88, "c": 5.946}, "sites": [["K", "2a", 0, 0, 0], ["K", "4c", 0.2498, 0, 0.0005], ["Lu", "2b", 0.5, 0, 0.9226], ["B", "4c", 0.05, 0, 0.5], ["B", "4c", 0.2011, 0, 0.5], ["B", "4c", 0.3029, 0, 0.5002], ["B", "4c", 0.4512, 0, 0.4969], ["B", "8f", 0.126, 0.1509, 0.3499], ["B", "8f", 0.126, 0.1509, 0.6501], ["B", "8f", 0.379, 0.1498, 0.3513], ["B", "8f", 0.3784, 0.1501, 0.6473]], "relaxed_in": "r²SCAN", "starting_structure": "a guess, made by putting other elements into another crystal's structure, and relaxing or resizing it with learned potentials"}, "ground_state": {"method": "r²SCAN", "program": "our DFT code", "energy_above_hull_meV_per_atom": 0, "magnetic_order": "none"}, "run_times": {"this_property": ["Our DFT code, r²SCAN single point with Bader charges (28 atoms, 288 k-points): 41 s on 16 vCPUs (Intel Xeon)."]}}